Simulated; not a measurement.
{"formula": "BaAcF5", "space_group": "C2/c", "property": "Bader charges", "method": {"name": "r²SCAN, with Bader's analysis of the density", "program": "our DFT code", "known_error": "In our tests on over 100 crystals, our DFT code's and VASP's mean charges of an element differed by 0.01 e in the median, and by about 0.3 e at most, in perchlorates, where our DFT code's match a calculation with all the electrons."}, "notes": ["A Bader charge is not an oxidation state: in a salt it's usually smaller, and in an alloy it also counts how the atoms share the space.", "Our own script averages the atoms' charges, and gives any maximum of the density on a bond between two like atoms of a non-metal or metalloid to those atoms.", "The values leave out spin–orbit coupling.", "The remaining notes are on the crystal's structure and ground state.", "The gap of a halide in r²SCAN is typically 25 to 35% too narrow, by our tests.", "With spin–orbit coupling a gap in r²SCAN is usually too narrow, so it needn't be nearer the real one than the gap without."], "structure": {"cell": {"a": 4.582, "b": 17.1, "c": 6.228, "beta": 92.52}, "sites": [["Ba", "4e", 0, 0.1804, 0.25], ["Ac", "4e", 0, 0.4232, 0.25], ["F", "4e", 0, 0.8679, 0.25], ["F", "8f", 0.0081, 0.3085, 0.9958], ["F", "8f", 0.2398, 0.4576, 0.6061]], "relaxed_in": "r²SCAN", "starting_structure": "a guess, made by putting other elements into another crystal's structure, and relaxing or resizing it with learned potentials"}, "values": {"mean_charges_e": {"Ba": 1.74, "Ac": 2.47, "F": -0.84}, "mean_basin_volumes_Å3": {"Ba": 24.2, "Ac": 20.6, "F": 15.4}}, "ground_state": {"method": "r²SCAN", "program": "our DFT code", "energy_above_hull_meV_per_atom": 55, "magnetic_order": "none"}, "run_times": {"this_property": ["Our DFT code, r²SCAN single point with Bader charges (14 atoms, 162 k-points): 60 s on 4 vCPUs (Intel Xeon)."]}}